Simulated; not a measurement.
{"material": "Fm-3m Rh₂P(111) on Cmc2₁ Ag₂GeS₃(010)", "family": "metals on semiconductors and insulators", "design": {"substrate": "Ag2GeS3", "film": "Rh2P", "fit": 1}, "method": "One abrupt interface between two stoichiometric slabs in vacuum, at 0 K, with the film strained to the substrate. Indices are on the axes of each space group's standard setting. Each crystal was relaxed beforehand in r²SCAN+rVV10 in VASP. The learned potential PET-MAD ranked its faces and endings, and with D3 chose the arrangement, and but for magnetic metals and some other magnets set the film's thinning and inner displacements and each slab's far face, which DFT holds as they are. r²SCAN+rVV10 in our DFT code (PAW, 480 eV, dipole correction) relaxed up to 6 Å on each side of the interface, and the same atoms of each slab alone, for up to three pairs of endings. The values are those of the pair with the highest work of separation less the cost of its two cuts, which is the potential's less what the bare slabs gain in DFT. Band edges are those of the unstrained bulk crystals in HSE06, plus any spin–orbit shift from r²SCAN in VASP, lined up by the atoms' potentials in each slab's middle, and followed to the interface along any field there.", "check_against_measurements": {"summary": "The barriers were compared with published measurements on 249 pairs, whatever face was measured and with a pair's two barriers related by its measured gap, and were 0.45 eV off for electrons and 0.53 for holes (root mean square), with the largest misses on wide gaps. Their differences between two substrates under one metal beat predicting none, though for electrons only narrowly without the gaps of over 5 eV, but those between two metals on one substrate didn't: they were 0.44 eV off against 0.38, though 70% of those measured at 0.2 eV or more had the right sign. The works were compared with those of 62 pairs, mostly from liquid drops on ceramics or glass and then raised by 28% (the median by which the solid metals' calculated surface energies exceed their liquids' measured surface tensions), and were 0.76 J/m² too high on average, most of all on nitrides, SiC and diamond, and their differences were worse than predicting none (1.04 against 0.54 J/m²). The dipole is unchecked. Where two metals' barriers were calculated to differ by 0.65 eV or more, the measured difference was typically a third of that, so a ranking of metals is the calculation's, and may not hold in real contacts. The 25 electron barriers that were calculated at 0.6 eV or less, with 1.5 eV or more for holes, were 0.5 eV too low on average. About a fifth of the library was added after this comparison: most of its magnets, ordered alloys and semimetals, every crystal of over 24 atoms, and those with Pr, Nd or a noble gas. Eleven electron barriers with those metals, seven of them Cr's, were then 0.77 eV off, or 0.43 without Cr on BN, which was 2.2 eV too low. Three more were stopped unfinished.", "properties": {"electron barrier": {"bar": "missed, with an error in a change of substrate of 0.63 eV, against a bar of 0.40 and 1.31 for predicting no change", "least_change_taken_as_resolved": "0.65 eV"}, "hole barrier": {"bar": "missed, with an error in a change of substrate of 0.80 eV, against a bar of 0.40 and 1.71 for predicting no change", "least_change_taken_as_resolved": "0.8 eV"}}, "failed": {"a barrier's change between two metals on one substrate": "an error of 0.44 eV, against a bar of 0.40 and 0.38 for predicting no change", "work of separation": "an error in a change of 1.04 J/m², against a bar of 0.45 and 0.54 for predicting no change"}}, "known_limit": "Against measurements of liquid metals on crystals with a gap, this method's works of separation did worse than predicting no change. They are those of ideal, clean faces, and can be many times the measured ones, above all on diamond, SiC and nitrides.", "warnings": ["Nothing tests how far the two crystals would react in time, or whether this interface could be grown. Other faces, endings or oxygen contents can give very different values."], "substrate": {"formula": "Ag2GeS3", "space_group": "Cmc2_1", "lattice_lengths_A": [11.71, 6.995, 6.43], "face": "(010)", "cells_in_the_ending": 1, "outer_planes_before_relaxing": "Ag₂GeS, S₂ at 0.4 Å, GeS₂ at 1.2 Å, Ag₂S at 1.5 Å", "on_the_relaxed_bare_face": "each element's outermost atom lies at a depth of 0.0 Å for S, 0.9 Å for Ge and 1.0 Å for Ag", "hse06_gap_eV": 1.62, "r2scan_rvv10_gap_without_spin_orbit_coupling_eV": 0.92, "spin_orbit_coupling_included": true, "bare_ionisation_energy_eV": 6.19, "bare_electron_affinity_eV": 4.57}, "film": {"formula": "Rh2P", "space_group": "Fm-3m", "lattice_lengths_A": [5.498, 5.498, 5.498], "face": "(111)", "cells_in_the_ending": 1, "outer_planes_before_relaxing": "Rh, P at 0.8 Å, Rh at 1.6 Å", "on_the_relaxed_bare_face": "each element's outermost atom lies at a depth of 0.0 Å for Rh and 0.8 Å for P", "note": "The lattice lengths are the unstrained crystal's, and the bare levels the strained film's.", "bare_work_function_eV": 4.67}, "fit": "6 cells of Rh₂P(111) on 1 of Ag₂GeS₃(010), with [1-21] along [001], in 75.3 Å² and 156 atoms; the film is strained by +0.4% and −4.5% in the plane and +3.1% along its normal", "values": {"electron_barrier_eV": 0.61, "hole_barrier_eV": 1.01, "work_of_separation_J_per_m2": 1.45, "shortest_distance_across_A": 2.33, "interface_dipole_eV": -0.51}, "standard_errors": {}, "definitions": {"electron_barrier_eV": "The substrate's conduction edge less the Fermi level.", "hole_barrier_eV": "The Fermi level less the substrate's valence edge.", "work_of_separation_J_per_m2": "The energy to part the interface into two relaxed slabs, with the film still strained.", "shortest_distance_across_A": "The shortest distance between an atom of the substrate and one of the film.", "interface_dipole_eV": "How far joining raises the film's levels against the substrate's, from where a common vacuum level puts them."}, "search": ["the learned potential PET-MAD, with D3's dispersion, relaxed 32 placings, and has a work of separation of 1.59 J/m² for this one", "Ag₂GeS₃ ends, before relaxing and in one cell of its face, in Ag₂GeS, S₂ at 0.4 Å, GeS₂ at 1.2 Å, Ag₂S at 1.5 Å", "Rh₂P ends, before relaxing and in one cell of its face, in Rh, P at 0.8 Å, Rh at 1.6 Å"], "other_endings": [], "bonding": "shortest distance across 2.33 Å (Rh–S, the film's atom first); contacts within 1.17 times their covalent radii and 0.7 Å of both atoms' shortest: Rh–S 5.3 per nm² at 2.33–2.44 Å, Rh–Ge 1.3 per nm² at 2.42 Å, Rh–Ag 6.6 per nm² at 2.75–2.99 Å, P–Ag 1.3 per nm² at 2.93 Å", "structure": {"cell_A": [[6.43, 0.0, 0.0], [0.0, 11.71, 0.0], [0.0, 0.0, 50.4]], "symbols": "S Ag Ag Ge S S S S Ge Ag Ag S S Ag Ag Ge S S S S Ge Ag Ag S S Ag Ag Ge S S S S Ge Ag Ag S S Ag Ag Ge S S S S Ge Ag Ag S S Ag Ag Ge S S S S Ge Ag Ag S S Ag Ag Ge S S S S Ge Ag Ag S S Ag Ag Ge S S S S Ge Ag Ag S Rh P Rh Rh P Rh Rh P Rh Rh P Rh Rh P Rh Rh P Rh Rh P Rh Rh P Rh Rh P Rh Rh P Rh Rh P Rh Rh P Rh Rh P Rh Rh P Rh Rh P Rh Rh P Rh Rh P Rh Rh P Rh Rh P Rh Rh P Rh Rh P Rh Rh P Rh Rh P Rh Rh P Rh", "substrate_atoms": 84, "positions_from_the_learned_potential_A": [[1.33, 0.0, 7.29], [2.88, 3.69, 8.26], [2.87, 8.01, 8.26], [3.26, 0.0, 8.15], [0.58, 4.07, 7.56], [0.57, 7.64, 7.56], [4.38, 1.79, 8.53], [4.38, 9.92, 8.53], [0.15, 5.86, 8.7], [0.55, 1.87, 8.85], [0.55, 9.85, 8.85], [4.2, 5.86, 8.91], [1.04, 5.86, 10.85], [3.25, 9.85, 10.8], [3.24, 1.85, 10.8], [3.37, 5.85, 11.03], [0.78, 9.85, 11.33], [0.78, 1.86, 11.33], [3.93, 7.7, 12.04], [3.93, 4.01, 12.04], [0.18, 0.0, 12.28], [6.42, 7.66, 12.37], [6.42, 4.05, 12.37], [4.28, 0.0, 12.42], [1.06, 0.0, 14.39], [3.21, 4.05, 14.44], [3.21, 7.66, 14.44], [3.4, 0.0, 14.52], [0.72, 4.01, 14.76], [0.72, 7.7, 14.76], [3.93, 1.85, 15.54], [3.93, 9.86, 15.54], [0.18, 5.85, 15.78], [6.42, 1.8, 15.86], [6.42, 9.91, 15.86], [4.28, 5.85, 15.91], [1.06, 5.85, 17.89], [3.21, 9.91, 17.94], [3.21, 1.8, 17.94], [3.4, 5.85, 18.02], [0.72, 9.86, 18.26], [0.72, 1.85, 18.26], [3.93, 7.7, 19.04], [3.93, 4.01, 19.04], [0.18, 0.0, 19.28], [6.42, 7.66, 19.36], [6.42, 4.05, 19.36], [4.28, 0.0, 19.41], [1.06, 0.0, 21.39], [3.21, 4.05, 21.44], [3.21, 7.66, 21.44], [3.4, 0.0, 21.52], [0.72, 4.01, 21.76], [0.72, 7.7, 21.76], [3.93, 1.85, 22.54], [3.93, 9.86, 22.54], [0.18, 5.85, 22.78], [6.42, 1.8, 22.86], [6.42, 9.91, 22.86], [4.28, 5.85, 22.91], [1.06, 5.85, 24.88], [3.21, 9.91, 24.93], [3.21, 1.8, 24.93], [3.4, 5.85, 25.02], [0.7, 9.71, 25.34], [0.76, 1.63, 25.2], [4.07, 7.68, 26.01], [3.82, 4.0, 26.06], [0.14, 11.58, 26.31], [0.12, 7.7, 26.83], [6.26, 3.86, 25.82], [4.25, 11.68, 26.4], [1.04, 11.69, 28.45], [3.09, 3.72, 28.64], [2.82, 7.51, 28.1], [3.4, 11.61, 28.52], [0.66, 3.97, 28.19], [0.72, 7.45, 29.36], [4.28, 1.71, 29.42], [3.81, 9.65, 29.38], [6.38, 5.34, 29.77], [0.69, 2.12, 29.88], [6.3, 9.99, 29.9], [4.18, 5.77, 29.53], [3.01, 4.08, 43.11], [5.14, 4.09, 42.33], [4.07, 6.04, 41.5], [5.08, 4.09, 39.9], [4.01, 6.04, 39.08], [2.93, 4.09, 38.26], [3.94, 6.03, 36.66], [2.87, 4.08, 35.84], [5.01, 4.09, 35.01], [2.8, 4.05, 33.42], [4.94, 4.08, 32.59], [3.84, 6.06, 31.8], [3.01, 7.99, 43.11], [5.14, 7.99, 42.33], [4.07, 9.94, 41.5], [5.08, 7.99, 39.9], [4.01, 9.94, 39.08], [2.93, 7.99, 38.26], [3.95, 9.94, 36.66], [2.87, 7.99, 35.85], [5.01, 7.99, 35.03], [2.81, 8.0, 33.45], [4.96, 8.01, 32.6], [3.92, 9.94, 31.73], [6.22, 6.04, 43.11], [1.93, 6.04, 42.33], [0.85, 7.99, 41.5], [1.87, 6.04, 39.9], [0.79, 7.99, 39.08], [6.15, 6.04, 38.26], [0.73, 7.99, 36.66], [6.08, 6.04, 35.84], [1.79, 6.03, 35.01], [6.01, 6.06, 33.41], [1.72, 6.06, 32.61], [0.67, 8.04, 31.73], [3.01, 0.18, 43.11], [5.14, 0.18, 42.33], [4.07, 2.13, 41.5], [5.08, 0.18, 39.9], [4.01, 2.14, 39.08], [2.93, 0.18, 38.26], [3.94, 2.14, 36.66], [2.87, 0.19, 35.85], [5.02, 0.19, 35.03], [2.83, 0.18, 33.43], [4.96, 0.19, 32.62], [3.88, 2.12, 31.71], [6.22, 9.94, 43.11], [1.93, 9.94, 42.33], [0.85, 0.18, 41.5], [1.87, 9.94, 39.9], [0.79, 0.18, 39.08], [6.15, 9.94, 38.26], [0.73, 0.18, 36.66], [6.09, 9.94, 35.85], [1.8, 9.95, 35.03], [6.03, 9.93, 33.45], [1.77, 9.93, 32.59], [0.66, 0.16, 31.82], [6.22, 2.13, 43.11], [1.93, 2.13, 42.33], [0.85, 4.09, 41.5], [1.87, 2.13, 39.9], [0.79, 4.09, 39.08], [6.15, 2.13, 38.26], [0.73, 4.08, 36.66], [6.09, 2.14, 35.84], [1.79, 2.12, 35.02], [6.04, 2.15, 33.41], [1.75, 2.12, 32.56], [0.63, 4.15, 31.76]], "relaxed_positions_A": [[1.33, 0.0, 7.29], [2.88, 3.69, 8.26], [2.87, 8.01, 8.26], [3.26, 0.0, 8.15], [0.58, 4.07, 7.56], [0.57, 7.64, 7.56], [4.38, 1.79, 8.53], [4.38, 9.92, 8.53], [0.15, 5.86, 8.7], [0.55, 1.87, 8.85], [0.55, 9.85, 8.85], [4.2, 5.86, 8.91], [1.04, 5.86, 10.85], [3.25, 9.85, 10.8], [3.24, 1.85, 10.8], [3.37, 5.85, 11.03], [0.78, 9.85, 11.33], [0.78, 1.86, 11.33], [3.93, 7.7, 12.04], [3.93, 4.01, 12.04], [0.18, 0.0, 12.28], [6.42, 7.66, 12.37], [6.42, 4.05, 12.37], [4.28, 0.0, 12.42], [1.06, 0.0, 14.39], [3.21, 4.05, 14.44], [3.21, 7.66, 14.44], [3.4, 0.0, 14.52], [0.72, 4.01, 14.76], [0.72, 7.7, 14.76], [3.93, 1.85, 15.54], [3.93, 9.86, 15.54], [0.18, 5.85, 15.78], [6.42, 1.8, 15.86], [6.42, 9.91, 15.86], [4.28, 5.85, 15.91], [1.06, 5.85, 17.89], [3.21, 9.91, 17.94], [3.21, 1.8, 17.94], [3.4, 5.85, 18.02], [0.72, 9.86, 18.26], [0.72, 1.85, 18.26], [3.93, 7.7, 19.04], [3.93, 4.01, 19.04], [0.18, 0.0, 19.28], [6.42, 7.66, 19.36], [6.42, 4.05, 19.36], [4.28, 0.0, 19.41], [1.06, 0.0, 21.39], [3.21, 4.05, 21.44], [3.21, 7.66, 21.44], [3.4, 0.0, 21.52], [0.72, 4.01, 21.76], [0.72, 7.7, 21.76], [3.93, 1.85, 22.54], [3.93, 9.86, 22.54], [0.18, 5.85, 22.78], [6.42, 1.8, 22.86], [6.42, 9.91, 22.86], [4.28, 5.85, 22.91], [1.06, 5.85, 24.88], [3.21, 9.91, 24.93], [3.21, 1.8, 24.93], [3.4, 5.85, 25.02], [0.7, 9.7, 25.34], [0.76, 1.63, 25.21], [4.08, 7.68, 26.0], [3.83, 4.0, 26.05], [0.16, 11.57, 26.31], [0.11, 7.77, 26.93], [6.26, 3.88, 25.8], [4.27, 11.67, 26.37], [1.04, 11.67, 28.45], [3.1, 3.73, 28.62], [2.83, 7.51, 28.09], [3.41, 11.6, 28.5], [0.67, 3.93, 28.18], [0.75, 7.43, 29.39], [4.28, 1.69, 29.41], [3.81, 9.64, 29.38], [6.4, 5.3, 29.76], [0.67, 2.1, 29.88], [6.28, 9.99, 29.91], [4.19, 5.77, 29.54], [2.99, 4.09, 43.17], [5.13, 4.09, 42.39], [4.06, 6.04, 41.55], [5.07, 4.09, 39.96], [4.0, 6.04, 39.14], [2.92, 4.09, 38.32], [3.93, 6.03, 36.7], [2.86, 4.09, 35.86], [5.01, 4.1, 35.03], [2.8, 4.05, 33.43], [4.91, 4.09, 32.58], [3.81, 6.07, 31.82], [2.99, 7.99, 43.17], [5.13, 7.99, 42.39], [4.06, 9.94, 41.55], [5.07, 7.99, 39.96], [4.0, 9.95, 39.14], [2.92, 7.99, 38.32], [3.94, 9.94, 36.7], [2.86, 7.99, 35.88], [5.0, 7.98, 35.06], [2.81, 8.01, 33.46], [4.96, 8.01, 32.61], [3.92, 9.94, 31.75], [6.21, 6.04, 43.17], [1.92, 6.04, 42.39], [0.84, 7.99, 41.55], [1.85, 6.04, 39.96], [0.78, 7.99, 39.14], [6.14, 6.04, 38.32], [0.73, 7.99, 36.7], [6.08, 6.04, 35.88], [1.78, 6.03, 35.04], [6.01, 6.07, 33.41], [1.7, 6.06, 32.6], [0.67, 8.08, 31.74], [2.99, 0.19, 43.17], [5.13, 0.19, 42.39], [4.06, 2.14, 41.55], [5.07, 0.19, 39.96], [4.0, 2.14, 39.14], [2.92, 0.19, 38.32], [3.94, 2.15, 36.7], [2.86, 0.19, 35.89], [5.01, 0.19, 35.06], [2.83, 0.18, 33.44], [4.96, 0.19, 32.62], [3.85, 2.12, 31.73], [6.21, 9.94, 43.17], [1.92, 9.94, 42.39], [0.84, 0.19, 41.55], [1.85, 9.94, 39.96], [0.78, 0.19, 39.14], [6.14, 9.94, 38.32], [0.72, 0.19, 36.71], [6.08, 9.94, 35.88], [1.79, 9.96, 35.07], [6.03, 9.94, 33.47], [1.77, 9.95, 32.63], [0.66, 0.16, 31.83], [6.21, 2.14, 43.17], [1.92, 2.14, 42.39], [0.84, 4.09, 41.55], [1.85, 2.14, 39.96], [0.78, 4.09, 39.14], [6.14, 2.14, 38.32], [0.73, 4.09, 36.7], [6.07, 2.14, 35.86], [1.78, 2.12, 35.05], [6.01, 2.14, 33.41], [1.74, 2.11, 32.61], [0.62, 4.13, 31.78]], "largest_force_eV_per_A": 0.019}, "run_times": ["structure search with the learned potential PET-MAD and D3 (156 atoms): 241 s on 16 vCPUs (AMD EPYC).", "r²SCAN+rVV10 potentials and edges of a bulk crystal in our DFT code (12 atoms): 7 s on 16 vCPUs (AMD EPYC).", "HSE06 band edges of a bulk crystal in our DFT code (12 atoms): 14 s on 16 vCPUs (AMD EPYC).", "r²SCAN+rVV10 relaxation of a slab in our DFT code, 3 runs (72 to 156 atoms): 91 to 830 s each on 16 vCPUs (Intel Xeon).", "r²SCAN+rVV10 single point of a slab in our DFT code (156 atoms): 306 s on 60 vCPUs (Intel Xeon).", "r²SCAN+rVV10 single point of a slab in our DFT code, 2 runs (72 to 84 atoms): 119 to 126 s each on 16 vCPUs (AMD EPYC, Intel Xeon)."]}